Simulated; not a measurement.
{"formula": "Ta2MnB2", "space_group": "Immm", "property": "orbital make-up of the electronic states", "method": {"name": "r²SCAN, with Löwdin's projections of the states", "program": "our DFT code", "known_error": "In our tests on 61 crystals, our DFT code and VASP agreed within 0.05 eV on a centre and 1 point on a share nine times in ten, but another choice of orbitals often changes a share by 10 to 60% of itself, and typically moves a centre by 0.1 eV, or by 0.3 for an early metal's d and 0.7 for a metal's p."}, "notes": ["Our DFT code projects the states on free atoms' orbitals, made orthogonal by Löwdin's method, and our own script averages over energy, so counts and shares are approximate.", "A shell's centre is the mean energy of the middle 80% of its filled states, over all its element's atoms, and its marks are the means around their 10% and 90% points. Its count includes its share of the bonds, so a formally empty shell has one too.", "Energies are from the Fermi level, and states are counted down to −12 eV, or −17 for Ta 5d and B 2p. A shell may have gaps between its marks, so its centre is a mean and needn't be a level. Weight in a distant band can pull a mark far out, and the centre too.", "Densities of states are of both spins, and are converged to about 5%, except beside narrow peaks and in dips. Those at the Fermi level are averaged over about 0.1 eV, so beside a steep edge they take in its tail.", "The rest of the states lies in shells that aren't named, such as most elements' outer s, or in no orbital, as between the atoms. Most metals' empty p shells aren't projected on, so their neighbours' counts and shares take in part of that weight.", "These states are calculated without spin–orbit coupling, which would split Ta 5d.", "The remaining notes are on the crystal's structure and ground state.", "r²SCAN can give a metal moments that are too large, or that the real one lacks, and can choose the wrong order."], "caution": "The crystal's structure or ground state is in some doubt; see the notes after the results.", "values": {"filled_shells": {"Ta 5d": {"electrons_per_atom": 4.0, "centre_eV": -3.0, "lower_mark_eV": -7.0, "upper_mark_eV": -0.8}, "Mn 3d": {"electrons_per_atom": 5.7, "centre_eV": -2.48, "lower_mark_eV": -4.8, "upper_mark_eV": -0.7}, "B 2p": {"electrons_per_atom": 2.6, "centre_eV": -4.1, "lower_mark_eV": -7.6, "upper_mark_eV": -1.7}}, "states_at_the_fermi_level_per_eV_per_atom": 0.45, "mean_states_per_eV_per_atom_in_ranges_from_the_fermi_level": {"−1.5 to 0 eV": 0.57, "−0.3 to 0 eV": 0.41, "0 to 0.3 eV": 0.39, "0 to 1.5 eV": 0.42}, "shares_at_the_fermi_level_percent": {"Mn 3d": 47, "Ta 5d": 41, "B 2p": 8, "the rest": 4}, "states_at_the_fermi_level_per_eV_per_atom_of_its_element": {"Ta 5d": 0.46, "Mn 3d": 1.05, "B 2p": 0.093}}, "structure": {"cell": {"a": 3.274, "b": 4.764, "c": 7.256}, "sites": [["Ta", "4i", 0, 0, 0.2915], ["Mn", "2b", 0, 0.5, 0.5], ["B", "4g", 0, 0.3061, 0]], "relaxed_in": "r²SCAN", "starting_structure": "a guess, made by putting other elements into a known structure and scaling its cell"}, "ground_state": {"method": "r²SCAN", "program": "our DFT code", "energy_above_hull_meV_per_atom": 42, "magnetic_order": "antiferromagnetic"}, "notes_on_the_results": {"notes": ["Within 1.5 eV of the Fermi level the density of states, per eV and atom and averaged over about 0.1 eV, is highest (0.87) at −1.45 eV. It stays above half of that from −1.78 to −0.48 eV, which reaches beyond those 1.5 eV. Within 1.5 eV of the Fermi level it is lowest (0.37) at −0.25 eV.", "The remaining notes are on the crystal's structure and ground state.", "Another structure of this formula, one built by analogy with a form of Ta₂CrB₂, in space group P4/mbm, lies 32 meV per atom below the crystal.", "Against the structure on which the magnetic orders were first compared, the lowest one's relaxation strains the crystal by up to 1.1%."]}, "run_times": {"this_property": ["Our DFT code, r²SCAN single point with density of states (10 atoms, 440 k-points, 2,520-point k-mesh for the density of states, spin-polarised): 38 s on 16 vCPUs (Intel Xeon)."]}}